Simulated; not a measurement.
{"formula": "VNi9In2", "space_group": "P4/mmm", "property": "Bader charges", "method": {"name": "r²SCAN, with Bader's analysis of the density", "program": "our DFT code", "known_error": "In our tests on over 100 crystals, our DFT code's and VASP's mean charges of an element differed by 0.01 e in the median, and by about 0.3 e at most, in perchlorates, where our DFT code's match a calculation with all the electrons."}, "notes": ["Sites are numbered by element in the order of the structure's list, and are given only where an element's atoms differ by 0.05 e or more.", "A Bader charge is not an oxidation state: in a salt it's usually smaller, and in an alloy it also counts how the atoms share the space.", "Our own script averages the atoms' charges, and gives any maximum of the density on a bond between two like atoms of a non-metal or metalloid to those atoms.", "Electrons between the atoms, as in an electride, count as an atom's unless the density has a maximum there."], "caution": "The crystal's structure or ground state is in some doubt; see the notes after the results.", "values": {"mean_charges_e": {"V": 1.16, "Ni": -0.25, "In": 0.54}, "charges_of_unlike_sites_e": {"Ni1": -0.31, "Ni2": -0.18, "Ni3": -0.2, "Ni4": -0.29}, "mean_basin_volumes_Å3": {"V": 9.1, "Ni": 11.9, "In": 14.0}}, "structure": {"cell": {"a": 3.639, "c": 10.867}, "sites": [["V", "1a", 0, 0, 0], ["Ni", "1c", 0.5, 0.5, 0], ["Ni", "2e", 0, 0.5, 0.5], ["Ni", "2h", 0.5, 0.5, 0.3274], ["Ni", "4i", 0, 0.5, 0.1508], ["In", "2g", 0, 0, 0.3279]], "relaxed_in": "r²SCAN", "starting_structure": "a guess, made by putting other elements into another crystal's structure, and relaxing or resizing it with learned potentials"}, "ground_state": {"method": "r²SCAN", "program": "our DFT code", "energy_above_hull_meV_per_atom": 27, "magnetic_order": "ferromagnetic", "kind_of_order_is_decided_in_this_method": false}, "notes_on_the_results": {"notes": ["The remaining notes are on the crystal's structure and ground state.", "The magnetic order is undecided, since the lowest states are too close to rank with confidence. DFT often gives a metal weak moments that the real one lacks, so this one's may not be real."]}, "run_times": {"this_property": ["Our DFT code, r²SCAN single point with Bader charges (12 atoms, 784 k-points, spin-polarised): 58 s on 16 vCPUs (AMD EPYC)."]}}